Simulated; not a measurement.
{"formula": "Ti2MoSn", "space_group": "Cmcm", "property": "Bader charges", "method": {"name": "r²SCAN, with Bader's analysis of the density", "program": "our DFT code", "known_error": "In our tests on over 100 crystals, our DFT code's and VASP's mean charges of an element differed by 0.01 e in the median, and by about 0.3 e at most, in perchlorates, where our DFT code's match a calculation with all the electrons."}, "notes": ["A Bader charge is not an oxidation state: in a salt it's usually smaller, and in an alloy it also counts how the atoms share the space.", "Our own script averages the atoms' charges, and gives any maximum of the density on a bond between two like atoms of a non-metal or metalloid to those atoms.", "Electrons between the atoms, as in an electride, count as an atom's unless the density has a maximum there.", "The values leave out spin–orbit coupling."], "structure": {"cell": {"a": 6.262, "b": 9.515, "c": 4.601}, "sites": [["Ti", "8g", 0.2408, 0.1065, 0.25], ["Mo", "4c", 0, 0.8702, 0.25], ["Sn", "4c", 0, 0.3497, 0.25]], "relaxed_in": "r²SCAN", "starting_structure": "a guess, made by putting other elements into another crystal's structure, and relaxing or resizing it with learned potentials"}, "values": {"mean_charges_e": {"Ti": 1.1, "Mo": -0.98, "Sn": -1.23}, "mean_basin_volumes_Å3": {"Ti": 11.2, "Mo": 21.5, "Sn": 24.6}}, "ground_state": {"method": "r²SCAN", "program": "our DFT code", "energy_above_hull_meV_per_atom": 0, "magnetic_order": "none"}, "notes_on_the_results": {"notes": ["The remaining notes are on the crystal's structure and ground state.", "An estimate puts this formula's other structure higher. It rests on a stored DFT result in ABINIT's r²SCAN, shifted by a fit to the scale of our DFT code's r²SCAN. Only the shift depends on a structure that a learned potential relaxed."]}, "run_times": {"this_property": ["Our DFT code, r²SCAN single point with Bader charges (8 atoms, 672 k-points): 33 s on 4 vCPUs (AMD EPYC)."]}}